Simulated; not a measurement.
{"material": "P3₂21 SiO₂(01-11) on Fm-3m SrF₂(110)", "family": "junctions of semiconductors and insulators", "design": {"substrate": "SrF2", "film": "SiO2", "fit": 1}, "method": "One abrupt interface between two stoichiometric slabs in vacuum, at 0 K, with the film strained to the substrate. Indices are on the axes of each space group's standard setting. Each crystal was relaxed beforehand in r²SCAN+rVV10 in VASP. The learned potential PET-MAD ranked its faces and endings, and with D3 chose the arrangement, and but for magnetic metals and some other magnets set the film's thinning and inner displacements and each slab's far face, which DFT holds as they are. r²SCAN+rVV10 in our DFT code (PAW, 480 eV, dipole correction) relaxed up to 6 Å on each side of the interface, and the same atoms of each slab alone, for up to three pairs of endings. The values are those of the pair with the highest work of separation less the cost of its two cuts, which is the potential's. That pair's bare film is then compared, by its shape, with a table, made once beforehand, of the substrates that this library's calculations relaxed for the same cut of its face. Here the most like of them lies clearly above the lowest in a cell that tiles this one, of those with no more paired anions. So the film is also started from that lowest slab, strained to fit, and relaxed and run in the same way as the search's. It ends 0.63 J/m² lower, so the work of separation, the film's bare levels and the dipole are that film's. The field that carries the film's band edges to the interface in the joined cell is still fitted with the search's own film. Band edges are those of the unstrained bulk crystals in HSE06, plus any spin–orbit shift, lined up by the atoms' potentials in each slab's middle, and followed to the interface along any field there. The spin–orbit shifts of SrF₂ are from r²SCAN in VASP.", "check_against_measurements": {"summary": "The valence offsets were compared with published measurements on 103 pairs, whatever face was measured, and the conduction offsets on 40, many of them derived from measured gaps. They were 0.91 and 0.93 eV off (root mean square). Half of the valence offsets were within 0.38 eV, but 19 missed by over 1 eV, and the worst by 3.9 eV. Sorted afterwards, those with a face that is said to be made neutral by a partly filled plane, or with a warning of a field, did no better than predicting no change, and those with a gap of over 6 eV were about 1.2 eV off. The work and the dipole are unchecked. About a fifth of the library was added after this comparison: most of its magnets, ordered alloys and semimetals, every crystal of over 24 atoms, and those with Pr, Nd or a noble gas.", "properties": {"valence offset": {"bar": "missed, with a mean error in a change of 0.92 eV, against a bar of 0.35 and 1.76 for predicting no change", "least_change_taken_as_resolved": "0.95 eV"}, "conduction offset": {"bar": "missed, with a mean error in a change of 0.70 eV, against a bar of 0.35 and 1.42 for predicting no change", "least_change_taken_as_resolved": "0.95 eV"}}}, "known_limit": "Our DFT code often warns that a k-mesh, which is shifted off Γ, lacks the crystal's symmetry. For 107 bulk crystals with that warning, the HSE06 gaps were within 0.1 eV of VASP's. Its effect on the slabs is untested.", "warnings": ["Nothing tests how far the two crystals would react in time, or whether this interface could be grown. Other faces, endings or oxygen contents can give very different values."], "caution": "Some of these results are doubtful; see the notes after them.", "substrate": {"formula": "SrF2", "space_group": "Fm-3m", "lattice_lengths_A": [5.774, 5.774, 5.774], "face": "(110)", "cells_in_the_ending": 1, "outer_planes_before_relaxing": "SrF₂, SrF₂ at 2.0 Å", "on_the_relaxed_bare_face": "each element's outermost atom lies at a depth of 0.0 Å for F and 0.1 Å for Sr", "hse06_gap_eV": 9.07, "r2scan_rvv10_gap_without_spin_orbit_coupling_eV": 7.5, "spin_orbit_coupling_included": true, "bare_ionisation_energy_eV": 8.59, "bare_electron_affinity_eV": -0.48}, "film": {"formula": "SiO2", "space_group": "P3_221", "lattice_lengths_A": [4.874, 4.874, 5.383], "face": "(01-11)", "cells_in_the_ending": 1, "outer_planes_before_relaxing": "O, SiO at 0.9 Å, SiO₂ at 1.3 Å, SiO at 1.7 Å", "on_the_relaxed_bare_face": "each element's outermost atom lies at a depth of 0.0 Å for O and 0.9 Å for Si", "note": "The lattice lengths are the unstrained crystal's, and the bare levels the strained film's.", "hse06_gap_eV": 7.86, "r2scan_rvv10_gap_without_spin_orbit_coupling_eV": 6.59, "spin_orbit_coupling_included": false, "bare_ionisation_energy_eV": 9.31, "bare_electron_affinity_eV": 1.45}, "fit": "3 cells of SiO₂(01-11) on 4 of SrF₂(110), with [11-2-3] along [1-1-2], in 94.3 Å² and 270 atoms; the film is strained by −2.5% and −3.3% in the plane and +1.1% along its normal", "values": {"valence_offset_eV": 1.31, "conduction_offset_eV": 0.1, "work_of_separation_J_per_m2": 0.83, "shortest_distance_across_A": 1.61, "interface_dipole_eV": 2.03, "alignment": "between types I and II, as the two conduction edges are nearly level"}, "standard_errors": {}, "definitions": {"valence_offset_eV": "The film's valence edge less the substrate's.", "conduction_offset_eV": "The film's conduction edge less the substrate's.", "work_of_separation_J_per_m2": "The energy to part the interface into two relaxed slabs, with the film still strained.", "shortest_distance_across_A": "The shortest distance between an atom of the substrate and one of the film.", "interface_dipole_eV": "How far joining raises the film's levels against the substrate's, from where a common vacuum level puts them."}, "search": ["the learned potential PET-MAD, with D3's dispersion, relaxed 32 placings, and has a work of separation of 1.63 J/m² for this one, against its own bare slabs", "SrF₂ ends, before relaxing and in one cell of its face, in SrF₂, SrF₂ at 2.0 Å", "SiO₂ ends, before relaxing and in one cell of its face, in O, SiO at 0.9 Å, SiO₂ at 1.3 Å, SiO at 1.7 Å", "SiO₂ is chiral, and the search may have laid it in either hand"], "other_endings": [], "bonding": "shortest distance across 1.61 Å (Si–F, the film's atom first); contacts within 1.17 times their covalent radii and 0.7 Å of both atoms' shortest: Si–F 3.2 per nm² at 1.61–1.63 Å, O–Sr 6.4 per nm² at 2.36–2.97 Å, Si–Sr 1.1 per nm² at 3.22 Å", "structure": {"cell_A": [[4.083, 5.774, 0.0], [-12.248, 5.774, 0.0], [0.0, 0.0, 50.4]], "symbols": "Sr F F Sr F F Sr F F Sr F F Sr F F Sr F F Sr F F Sr F F Sr F F Sr F F Sr F F Sr F F Sr F F Sr F F Sr F F Sr F F Sr F F Sr F F Sr F F Sr F F Sr F F Sr F F Sr F F Sr F F Sr F F Sr F F Sr F F Sr F F Sr F F Sr F F Sr F F Sr F F Sr F F Sr F F Sr F F Sr F F O Si O O Si O O Si O O Si O O Si O O Si O O Si O O Si O O Si O O Si O O Si O O Si O O Si O O Si O O Si O O Si O O Si O O Si O O Si O O Si O O Si O O Si O O Si O O Si O O Si O O Si O O Si O O Si O O Si O O Si O O Si O O Si O O Si O O Si O O Si O O Si O O Si O O Si O O Si O O Si O O Si O O Si O O Si O O Si O O Si O O Si O O Si O O Si O O Si O O Si O O Si O O Si O O Si O O Si O", "substrate_atoms": 108, "positions_from_the_learned_potential_A": [[-8.17, 5.77, 6.72], [-6.12, 7.13, 6.59], [-6.12, 10.19, 6.58], [-6.13, 8.66, 8.54], [-8.16, 10.1, 8.63], [-8.16, 7.22, 8.63], [-8.17, 5.77, 10.66], [-6.12, 7.22, 10.63], [-6.12, 10.1, 10.63], [-6.12, 8.66, 12.69], [-8.17, 10.1, 12.69], [-8.17, 7.22, 12.69], [-8.17, 5.77, 14.73], [-6.12, 7.22, 14.73], [-6.12, 10.1, 14.73], [-6.12, 8.66, 16.77], [-8.17, 10.1, 16.77], [-8.17, 7.22, 16.77], [-8.15, 5.76, 18.85], [-6.12, 7.15, 18.69], [-6.14, 10.19, 18.66], [-6.11, 8.73, 20.55], [-8.24, 9.88, 20.63], [-7.83, 7.1, 21.03], [-8.4, 5.44, 22.82], [-6.77, 7.29, 23.97], [-6.03, 9.46, 22.74], [-4.08, 5.77, 6.72], [-2.04, 7.13, 6.59], [-6.12, 4.42, 6.58], [-2.04, 8.66, 8.54], [-8.16, 4.33, 8.63], [-4.08, 7.22, 8.63], [-4.08, 5.77, 10.66], [-2.04, 7.22, 10.63], [-6.12, 4.33, 10.63], [-2.04, 8.66, 12.69], [-8.17, 4.33, 12.69], [-4.08, 7.22, 12.69], [-4.08, 5.77, 14.73], [-2.04, 7.22, 14.73], [-6.12, 4.33, 14.73], [-6.12, 2.89, 16.77], [-8.17, 4.33, 16.77], [-4.08, 7.22, 16.77], [-4.08, 5.73, 18.8], [-1.99, 7.18, 18.87], [-6.08, 4.27, 18.83], [-2.01, 8.51, 20.96], [-8.1, 4.17, 20.69], [-4.21, 7.24, 20.75], [-4.41, 5.99, 22.76], [-2.08, 6.13, 22.19], [-6.24, 4.46, 22.7], [-8.17, 11.55, 6.72], [-10.21, 7.13, 6.59], [2.04, 4.42, 6.58], [2.04, 2.89, 8.54], [0.0, 4.33, 8.63], [0.0, 1.45, 8.63], [4.08, 5.77, 10.66], [-10.21, 7.22, 10.63], [2.04, 4.33, 10.63], [2.04, 2.89, 12.69], [-0.0, 4.33, 12.69], [-0.0, 1.44, 12.69], [-0.0, 0.0, 14.73], [-10.21, 7.22, 14.73], [2.04, 4.33, 14.73], [2.04, 2.89, 16.77], [-0.0, 4.33, 16.77], [0.0, 1.44, 16.77], [-0.03, 0.02, 18.85], [-10.23, 7.24, 18.78], [1.98, 4.32, 18.84], [-10.26, 8.48, 20.86], [-0.03, 4.23, 20.95], [-0.31, 1.36, 21.09], [-7.9, 11.03, 22.74], [-10.21, 6.08, 21.34], [2.13, 4.19, 22.76], [-0.0, 5.77, 6.72], [-2.04, 1.35, 6.59], [-2.04, 4.42, 6.58], [-2.04, 2.89, 8.54], [-4.08, 4.33, 8.63], [0.0, 7.22, 8.63], [-0.0, 5.77, 10.66], [-2.04, 1.45, 10.63], [-2.04, 4.33, 10.63], [-2.04, 2.89, 12.69], [-4.08, 4.33, 12.69], [0.0, 7.22, 12.69], [0.0, 5.77, 14.73], [-2.04, 1.44, 14.73], [-2.04, 4.33, 14.73], [-2.04, 2.89, 16.77], [-4.08, 4.33, 16.77], [0.0, 7.22, 16.77], [0.02, 5.76, 18.89], [-2.07, 1.49, 18.85], [-2.02, 4.32, 18.83], [-2.08, 2.96, 20.85], [-4.1, 4.28, 20.87], [0.22, 7.16, 21.16], [0.0, 5.44, 23.14], [-1.51, 0.74, 23.97], [-3.81, 3.99, 24.11], [-5.12, 9.62, 43.82], [-8.8, 6.69, 42.39], [-5.52, 6.98, 43.03], [-8.31, 8.15, 42.74], [-5.03, 8.54, 42.74], [-7.66, 5.65, 42.19], [-10.27, 6.28, 42.16], [-6.03, 5.77, 42.16], [-5.74, 8.87, 41.27], [-5.69, 5.87, 40.58], [-5.34, 9.0, 39.73], [-8.75, 7.3, 39.69], [-8.82, 4.7, 39.38], [-8.21, 8.79, 39.28], [-4.22, 7.95, 39.24], [-6.67, 8.7, 38.86], [-9.47, 6.07, 38.87], [-6.26, 5.56, 38.02], [-9.3, 6.3, 37.28], [-6.02, 5.65, 36.42], [-5.39, 9.69, 36.28], [-5.44, 7.11, 36.04], [-8.98, 5.42, 35.97], [-7.67, 8.42, 35.9], [-7.4, 5.38, 35.66], [-6.1, 8.48, 35.52], [-9.7, 6.02, 34.66], [-5.93, 8.69, 33.92], [-9.45, 6.11, 33.07], [-6.1, 6.3, 32.92], [-8.87, 7.57, 32.68], [-5.61, 7.81, 32.62], [-8.38, 5.03, 32.54], [-10.83, 5.84, 32.31], [-6.81, 5.09, 32.16], [-6.33, 8.4, 31.3], [-6.64, 5.3, 30.57], [-6.05, 8.51, 29.71], [-9.55, 6.81, 29.44], [-5.48, 9.97, 29.33], [-9.02, 8.32, 29.22], [-4.98, 7.42, 29.21], [-7.43, 8.24, 28.95], [-10.25, 5.54, 28.75], [-7.12, 4.89, 28.0], [-10.12, 5.67, 27.16], [-6.79, 5.18, 26.46], [-6.08, 9.25, 25.73], [-6.23, 6.69, 26.37], [-9.77, 5.07, 25.69], [-8.4, 8.04, 25.74], [-8.11, 5.04, 25.54], [-6.82, 7.89, 25.48], [-10.34, 5.84, 24.45], [0.33, 1.92, 43.82], [0.72, 4.76, 42.39], [-8.24, 10.83, 43.03], [1.21, 6.22, 42.74], [0.41, 0.84, 42.74], [1.87, 3.73, 42.19], [-0.74, 4.36, 42.16], [-8.75, 9.62, 42.16], [-0.3, 1.17, 41.27], [-8.41, 9.72, 40.58], [0.11, 1.3, 39.73], [0.78, 5.37, 39.69], [0.71, 2.77, 39.38], [1.31, 6.87, 39.28], [-11.03, 6.02, 39.24], [-1.22, 1.0, 38.86], [0.06, 4.15, 38.87], [-8.99, 9.41, 38.02], [0.22, 4.38, 37.28], [-8.74, 9.5, 36.42], [0.06, 2.0, 36.28], [-8.16, 10.96, 36.04], [0.55, 3.5, 35.97], [1.86, 6.49, 35.9], [2.13, 3.45, 35.66], [-0.66, 0.78, 35.52], [-0.17, 4.1, 34.66], [-0.49, 0.99, 33.92], [0.08, 4.18, 33.07], [-8.82, 10.15, 32.92], [0.65, 5.64, 32.68], [-0.16, 0.11, 32.62], [1.15, 3.1, 32.54], [-1.31, 3.91, 32.31], [-9.53, 8.94, 32.16], [-0.88, 0.71, 31.3], [-9.37, 9.15, 30.57], [-0.64, 0.78, 29.7], [0.01, 4.77, 29.66], [-0.06, 2.22, 29.26], [0.47, 6.27, 29.31], [-7.72, 11.24, 29.19], [2.05, 6.28, 28.95], [-0.72, 3.62, 28.81], [-9.65, 9.02, 27.91], [-0.54, 3.95, 27.24], [-9.5, 9.08, 26.3], [-0.73, 1.63, 26.23], [3.3, 4.79, 25.82], [-0.27, 3.16, 25.83], [1.01, 6.05, 25.85], [1.34, 3.05, 25.62], [2.6, 6.2, 25.58], [-0.94, 3.77, 24.54], [-2.4, 5.77, 43.82], [-2.0, 8.61, 42.39], [-2.8, 3.13, 43.03], [-5.59, 4.3, 42.74], [-2.31, 4.69, 42.74], [-0.86, 7.58, 42.19], [-3.46, 8.21, 42.16], [-3.3, 1.92, 42.16], [-3.02, 5.02, 41.27], [-2.97, 2.02, 40.58], [-2.62, 5.15, 39.73], [-6.03, 3.45, 39.69], [-2.01, 6.62, 39.38], [-5.49, 4.94, 39.28], [-1.5, 4.1, 39.24], [-3.94, 4.85, 38.86], [-2.66, 8.0, 38.87], [-3.54, 1.71, 38.02], [-2.5, 8.23, 37.28], [-3.29, 1.8, 36.42], [-2.66, 5.85, 36.28], [-2.72, 3.26, 36.04], [-2.17, 7.35, 35.97], [-4.95, 4.57, 35.9], [-0.6, 7.3, 35.66], [-3.38, 4.63, 35.52], [-2.89, 7.95, 34.66], [-3.21, 4.84, 33.92], [-2.65, 8.03, 33.07], [-3.38, 2.45, 32.92], [-6.15, 3.72, 32.68], [-2.89, 3.96, 32.62], [-1.58, 6.95, 32.54], [-4.03, 7.76, 32.31], [-0.01, 7.01, 32.16], [-3.61, 4.56, 31.3], [0.16, 7.22, 30.57], [-3.36, 4.62, 29.71], [-2.69, 8.63, 29.65], [-2.77, 6.07, 29.31], [-6.32, 4.36, 29.3], [-2.28, 3.53, 29.21], [-4.75, 4.36, 28.94], [-3.41, 7.46, 28.81], [-0.35, 6.82, 28.03], [-3.22, 7.75, 27.24], [-0.08, 7.07, 26.48], [-3.27, 5.35, 26.29], [-3.49, 2.76, 26.33], [-3.0, 6.92, 25.84], [-5.65, 4.21, 25.87], [-1.37, 6.95, 25.54], [-4.05, 4.11, 25.71], [-3.83, 7.34, 24.59]], "relaxed_positions_A": [[-8.17, 5.77, 6.72], [-6.12, 7.13, 6.59], [-6.12, 10.19, 6.58], [-6.13, 8.66, 8.54], [-8.16, 10.1, 8.63], [-8.16, 7.22, 8.63], [-8.17, 5.77, 10.66], [-6.12, 7.22, 10.63], [-6.12, 10.1, 10.63], [-6.12, 8.66, 12.69], [-8.17, 10.1, 12.69], [-8.17, 7.22, 12.69], [-8.17, 5.77, 14.73], [-6.12, 7.22, 14.73], [-6.12, 10.1, 14.73], [-6.12, 8.66, 16.77], [-8.17, 10.1, 16.77], [-8.17, 7.22, 16.77], [-8.16, 5.77, 18.85], [-6.13, 7.16, 18.7], [-6.14, 10.18, 18.67], [-6.11, 8.73, 20.55], [-8.24, 9.87, 20.63], [-7.83, 7.11, 21.04], [-8.4, 5.43, 22.8], [-6.77, 7.3, 23.96], [-6.03, 9.46, 22.75], [-4.08, 5.77, 6.72], [-2.04, 7.13, 6.59], [-6.12, 4.42, 6.58], [-2.04, 8.66, 8.54], [-8.16, 4.33, 8.63], [-4.08, 7.22, 8.63], [-4.08, 5.77, 10.66], [-2.04, 7.22, 10.63], [-6.12, 4.33, 10.63], [-2.04, 8.66, 12.69], [-8.17, 4.33, 12.69], [-4.08, 7.22, 12.69], [-4.08, 5.77, 14.73], [-2.04, 7.22, 14.73], [-6.12, 4.33, 14.73], [-6.12, 2.89, 16.77], [-8.17, 4.33, 16.77], [-4.08, 7.22, 16.77], [-4.08, 5.74, 18.79], [-1.99, 7.19, 18.87], [-6.08, 4.27, 18.84], [-2.0, 8.52, 20.95], [-8.09, 4.17, 20.7], [-4.21, 7.25, 20.75], [-4.4, 5.99, 22.73], [-2.08, 6.11, 22.17], [-6.24, 4.47, 22.7], [-8.17, 11.55, 6.72], [-10.21, 7.13, 6.59], [2.04, 4.42, 6.58], [2.04, 2.89, 8.54], [0.0, 4.33, 8.63], [0.0, 1.45, 8.63], [4.08, 5.77, 10.66], [-10.21, 7.22, 10.63], [2.04, 4.33, 10.63], [2.04, 2.89, 12.69], [0.0, 4.33, 12.69], [0.0, 1.44, 12.69], [0.0, 0.0, 14.73], [-10.21, 7.22, 14.73], [2.04, 4.33, 14.73], [2.04, 2.89, 16.77], [0.0, 4.33, 16.77], [0.0, 1.44, 16.77], [-0.02, 0.01, 18.84], [-10.22, 7.24, 18.78], [1.98, 4.32, 18.84], [-10.26, 8.48, 20.86], [-0.02, 4.23, 20.94], [-0.31, 1.36, 21.09], [-7.89, 11.04, 22.72], [-10.21, 6.05, 21.31], [2.13, 4.2, 22.76], [-0.0, 5.77, 6.72], [-2.04, 1.35, 6.59], [-2.04, 4.42, 6.58], [-2.04, 2.89, 8.54], [-4.08, 4.33, 8.63], [0.0, 7.22, 8.63], [-0.0, 5.77, 10.66], [-2.04, 1.45, 10.63], [-2.04, 4.33, 10.63], [-2.04, 2.89, 12.69], [-4.08, 4.33, 12.69], [0.0, 7.22, 12.69], [0.0, 5.77, 14.73], [-2.04, 1.44, 14.73], [-2.04, 4.33, 14.73], [-2.04, 2.89, 16.77], [-4.08, 4.33, 16.77], [0.0, 7.22, 16.77], [0.02, 5.76, 18.88], [-2.07, 1.49, 18.85], [-2.02, 4.32, 18.83], [-2.08, 2.96, 20.83], [-4.09, 4.28, 20.87], [0.23, 7.15, 21.16], [0.01, 5.43, 23.11], [-1.5, 0.74, 23.98], [-3.81, 4.0, 24.11], [-5.12, 9.62, 43.81], [-8.81, 6.69, 42.38], [-5.53, 6.98, 43.02], [-8.32, 8.15, 42.72], [-5.04, 8.54, 42.73], [-7.67, 5.66, 42.17], [-10.27, 6.29, 42.15], [-6.03, 5.77, 42.14], [-5.74, 8.87, 41.26], [-5.7, 5.87, 40.57], [-5.34, 9.0, 39.72], [-8.76, 7.3, 39.68], [-8.82, 4.7, 39.37], [-8.22, 8.79, 39.27], [-4.23, 7.95, 39.23], [-6.67, 8.71, 38.85], [-9.47, 6.08, 38.86], [-6.27, 5.56, 38.01], [-9.31, 6.31, 37.27], [-6.02, 5.65, 36.41], [-5.39, 9.7, 36.27], [-5.45, 7.11, 36.03], [-8.98, 5.43, 35.96], [-7.67, 8.42, 35.89], [-7.41, 5.38, 35.65], [-6.11, 8.48, 35.51], [-9.7, 6.02, 34.65], [-5.94, 8.69, 33.91], [-9.45, 6.11, 33.05], [-6.1, 6.31, 32.91], [-8.88, 7.57, 32.67], [-5.61, 7.81, 32.6], [-8.39, 5.03, 32.53], [-10.84, 5.84, 32.29], [-6.82, 5.09, 32.15], [-6.33, 8.41, 31.29], [-6.65, 5.3, 30.55], [-6.05, 8.5, 29.7], [-9.55, 6.81, 29.44], [-5.48, 9.97, 29.32], [-9.02, 8.32, 29.21], [-4.98, 7.41, 29.2], [-7.44, 8.24, 28.93], [-10.25, 5.54, 28.75], [-7.13, 4.89, 27.99], [-10.12, 5.68, 27.15], [-6.79, 5.18, 26.45], [-6.08, 9.26, 25.73], [-6.23, 6.7, 26.37], [-9.77, 5.07, 25.69], [-8.4, 8.04, 25.74], [-8.11, 5.04, 25.53], [-6.81, 7.89, 25.48], [-10.35, 5.84, 24.45], [0.32, 1.92, 43.81], [0.72, 4.77, 42.38], [-8.25, 10.83, 43.02], [1.21, 6.23, 42.72], [0.4, 0.84, 42.73], [1.86, 3.73, 42.17], [-0.75, 4.36, 42.15], [-8.75, 9.62, 42.14], [-0.3, 1.18, 41.26], [-8.42, 9.72, 40.57], [0.1, 1.3, 39.72], [0.77, 5.37, 39.68], [0.7, 2.78, 39.37], [1.31, 6.87, 39.27], [-11.03, 6.03, 39.23], [-1.23, 1.01, 38.85], [0.05, 4.15, 38.86], [-8.99, 9.41, 38.01], [0.22, 4.38, 37.27], [-8.74, 9.5, 36.41], [0.05, 2.0, 36.27], [-8.17, 10.96, 36.03], [0.54, 3.5, 35.96], [1.85, 6.5, 35.89], [2.12, 3.46, 35.65], [-0.66, 0.78, 35.51], [-0.18, 4.1, 34.65], [-0.49, 0.99, 33.91], [0.07, 4.19, 33.05], [-8.82, 10.16, 32.91], [0.65, 5.65, 32.67], [-0.17, 0.11, 32.6], [1.14, 3.11, 32.53], [-1.31, 3.92, 32.29], [-9.54, 8.94, 32.15], [-0.89, 0.71, 31.29], [-9.37, 9.15, 30.55], [-0.64, 0.78, 29.69], [0.01, 4.78, 29.66], [-0.05, 2.22, 29.26], [0.47, 6.27, 29.3], [-7.73, 11.24, 29.18], [2.04, 6.28, 28.93], [-0.71, 3.62, 28.8], [-9.67, 9.02, 27.9], [-0.53, 3.95, 27.24], [-9.5, 9.08, 26.3], [-0.73, 1.63, 26.24], [3.3, 4.78, 25.82], [-0.27, 3.16, 25.82], [1.01, 6.04, 25.84], [1.34, 3.05, 25.6], [2.6, 6.2, 25.57], [-0.95, 3.77, 24.54], [-2.4, 5.77, 43.81], [-2.0, 8.61, 42.38], [-2.8, 3.13, 43.02], [-5.6, 4.3, 42.72], [-2.32, 4.69, 42.73], [-0.86, 7.58, 42.17], [-3.47, 8.21, 42.15], [-3.31, 1.92, 42.14], [-3.02, 5.02, 41.26], [-2.98, 2.02, 40.57], [-2.62, 5.15, 39.72], [-6.03, 3.45, 39.68], [-2.02, 6.62, 39.37], [-5.5, 4.95, 39.27], [-1.51, 4.1, 39.23], [-3.95, 4.86, 38.85], [-2.67, 8.0, 38.86], [-3.55, 1.72, 38.01], [-2.5, 8.23, 37.27], [-3.3, 1.8, 36.41], [-2.67, 5.85, 36.27], [-2.72, 3.26, 36.03], [-2.18, 7.35, 35.96], [-4.95, 4.57, 35.89], [-0.6, 7.31, 35.65], [-3.38, 4.63, 35.51], [-2.9, 7.95, 34.65], [-3.22, 4.84, 33.91], [-2.65, 8.04, 33.05], [-3.38, 2.46, 32.91], [-6.16, 3.72, 32.67], [-2.89, 3.96, 32.6], [-1.58, 6.96, 32.53], [-4.04, 7.76, 32.29], [-0.01, 7.02, 32.15], [-3.61, 4.56, 31.29], [0.16, 7.22, 30.55], [-3.36, 4.62, 29.69], [-2.69, 8.63, 29.65], [-2.77, 6.07, 29.29], [-6.33, 4.36, 29.29], [-2.28, 3.53, 29.2], [-4.75, 4.36, 28.93], [-3.41, 7.46, 28.81], [-0.36, 6.82, 28.02], [-3.21, 7.75, 27.23], [-0.08, 7.08, 26.47], [-3.26, 5.36, 26.29], [-3.49, 2.76, 26.33], [-3.01, 6.92, 25.84], [-5.64, 4.21, 25.86], [-1.37, 6.95, 25.53], [-4.04, 4.12, 25.7], [-3.85, 7.33, 24.59]], "largest_force_eV_per_A": 0.076}, "notes_on_the_results": {"warnings": ["Alone, the slab of SiO₂ has states deep in its gap, as a face that isn't fully reconstructed does. Its bare levels, the dipole and the work may therefore be far from a real surface's, and so may the line-up where the crystals hardly bond.", "The joined cell has rearranged, moving an atom of F in SrF₂ by 2.2 Å, and another search could end elsewhere.", "The crystals have begun to react or mix, and the values include that. These atoms have lost at least half of their shortest bonds to their own crystal, and are bonded to the other: 1 F of SrF₂ (from Sr to Si).", "Alone, the slab of SiO₂ has rearranged, moving an atom of O by 1.9 Å. Its bare levels are that slab's, and the work is measured against it.", "The joined cell is the search's own, and wasn't started again from the lower bare film, so it may not be the lowest. A lower one would have a higher work, and could have another line-up and dipole.", "The comparison with measurements had each search's own bare slabs and joined cell, so it doesn't test a work that is found this way."]}, "run_times": ["structure search with the learned potential PET-MAD and D3 (270 atoms): 1,183 s on 16 vCPUs (AMD EPYC).", "r²SCAN+rVV10 potentials and edges of a bulk crystal in our DFT code, 2 runs (3 to 9 atoms): 8 s each on 16 vCPUs (AMD EPYC, Intel Xeon).", "HSE06 band edges of a bulk crystal in our DFT code, 2 runs (3 to 9 atoms): 9 to 16 s each on 16 vCPUs (AMD EPYC, Intel Xeon).", "r²SCAN+rVV10 relaxation of a slab in our DFT code, 3 runs (108 to 270 atoms): 41 to 377 s each on 16 vCPUs (AMD EPYC).", "r²SCAN+rVV10 single point of a slab in our DFT code, 3 runs (108 to 270 atoms): 77 to 281 s each on 16 vCPUs (AMD EPYC, Intel Xeon).", "r²SCAN+rVV10 relaxation of the film that starts from the table's slab in our DFT code (162 atoms): 283 s on 16 vCPUs (Intel Xeon).", "r²SCAN+rVV10 single point of the film that starts from the table's slab in our DFT code (162 atoms): 116 s on 16 vCPUs (Intel Xeon).", "HSE06 band edges of SrF₂, at listed points and over the zone, in our DFT code (3 atoms): 7 s on 16 vCPUs (AMD EPYC).", "HSE06 band edges of SiO₂, at listed points and over the zone, in our DFT code (9 atoms): 8 s on 16 vCPUs (AMD EPYC)."]}